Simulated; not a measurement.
{"step": "HI* + Br* → HBr* + I*", "face": "W(110)", "method": "r²SCAN+rVV10 single points in two plane-wave PAW programs, our DFT code and VASP 6.6.1 (at 600 eV, mostly on its GW or hard potentials, with real-space projectors and from a rough start in RPBE), on a saddle and the minima on its two sides, as rev-vdW-DF2 made them from a learned potential's path. They share the slab of 64 atoms, the k-mesh and the smearing. Both values are without spin, so that they can be compared. rev-vdW-DF2 found no moment at the saddle, though r²SCAN may have a lower, magnetic state. The minima needn't be the lowest states of the reactants and products, and a star marks what is adsorbed. This tests the programs, and says nothing of the functional's own error.", "bonded": {"before": "I to 2 W; Br to 3 W", "top": "I to 3 W; Br to 2 W", "after": "I to 3 W; Br to 2 W"}, "top_above_the_minimum_before_it_eV": {"our DFT code": 0.219, "VASP": 0.219, "difference": "0.000 eV, 0.0% of their mean size"}, "top_above_the_minimum_after_it_eV": {"our DFT code": 0.091, "VASP": 0.089, "difference": "0.002 eV, of values near zero"}, "run_times": ["r²SCAN+rVV10 single point on a slab in our DFT code, with a search for lower electronic states, 3 runs (67 atoms): 92 to 588 s each on 16 vCPUs (AMD EPYC, Intel Xeon)."]}